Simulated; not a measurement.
{"material": "P6/mmm YB₂(11-20) on Cc Cu₂SiSe₃(010)", "family": "metals on semiconductors and insulators", "design": {"substrate": "Cu2SiSe3", "film": "YB2", "fit": 1}, "method": "One abrupt interface between two stoichiometric slabs in vacuum, at 0 K, with the film strained to the substrate. Indices are on the axes of each space group's standard setting. Each crystal was relaxed beforehand in r²SCAN+rVV10 in VASP. The learned potential PET-MAD ranked its faces and endings, and with D3 chose the arrangement, and but for magnetic metals and some other magnets set the film's thinning and inner displacements and each slab's far face, which DFT holds as they are. r²SCAN+rVV10 in our DFT code (PAW, 480 eV, dipole correction) relaxed up to 6 Å on each side of the interface, and the same atoms of each slab alone, for up to three pairs of endings. The values are those of the pair with the highest work of separation less the cost of its two cuts, which is the potential's less what the bare slabs gain in DFT. Band edges are those of the unstrained bulk crystals in HSE06, plus any spin–orbit shift from r²SCAN in VASP, lined up by the atoms' potentials in each slab's middle, and followed to the interface along any field there.", "check_against_measurements": {"summary": "The barriers were compared with published measurements on 249 pairs, whatever face was measured and with a pair's two barriers related by its measured gap, and were 0.45 eV off for electrons and 0.53 for holes (root mean square), with the largest misses on wide gaps. Their differences between two substrates under one metal beat predicting none, though for electrons only narrowly without the gaps of over 5 eV, but those between two metals on one substrate didn't: they were 0.44 eV off against 0.38, though 70% of those measured at 0.2 eV or more had the right sign. The works were compared with those of 62 pairs, mostly from liquid drops on ceramics or glass and then raised by 28% (the median by which the solid metals' calculated surface energies exceed their liquids' measured surface tensions), and were 0.76 J/m² too high on average, most of all on nitrides, SiC and diamond, and their differences were worse than predicting none (1.04 against 0.54 J/m²). The dipole is unchecked. Where two metals' barriers were calculated to differ by 0.65 eV or more, the measured difference was typically a third of that, so a ranking of metals is the calculation's, and may not hold in real contacts. The 25 electron barriers that were calculated at 0.6 eV or less, with 1.5 eV or more for holes, were 0.5 eV too low on average. About a fifth of the library was added after this comparison: most of its magnets, ordered alloys and semimetals, every crystal of over 24 atoms, and those with Pr, Nd or a noble gas. Eleven electron barriers with those metals, seven of them Cr's, were then 0.77 eV off, or 0.43 without Cr on BN, which was 2.2 eV too low. Three more were stopped unfinished.", "properties": {"electron barrier": {"bar": "missed, with an error in a change of substrate of 0.63 eV, against a bar of 0.40 and 1.31 for predicting no change", "least_change_taken_as_resolved": "0.65 eV"}, "hole barrier": {"bar": "missed, with an error in a change of substrate of 0.80 eV, against a bar of 0.40 and 1.71 for predicting no change", "least_change_taken_as_resolved": "0.8 eV"}}, "failed": {"a barrier's change between two metals on one substrate": "an error of 0.44 eV, against a bar of 0.40 and 0.38 for predicting no change", "work of separation": "an error in a change of 1.04 J/m², against a bar of 0.45 and 0.54 for predicting no change"}}, "known_limit": "Against measurements of liquid metals on crystals with a gap, this method's works of separation did worse than predicting no change. They are those of ideal, clean faces, and can be many times the measured ones, above all on diamond, SiC and nitrides. Our DFT code often warns that a k-mesh, which is shifted off Γ, lacks the crystal's symmetry. For 107 bulk crystals with that warning, the HSE06 gaps were within 0.1 eV of VASP's. Its effect on the slabs is untested.", "warnings": ["Nothing tests how far the two crystals would react in time, or whether this interface could be grown. Other faces, endings or oxygen contents can give very different values."], "caution": "Some of these results are doubtful; see the notes after them.", "substrate": {"formula": "Cu2SiSe3", "space_group": "Cc", "lattice_lengths_A": [6.653, 11.686, 6.659], "face": "(010)", "cells_in_the_ending": 1, "outer_planes_before_relaxing": "CuSiSe₂, Cu₂Se₂ at 2.0 Å", "on_the_relaxed_bare_face": "each element's outermost atom lies at a depth of 0.0 Å for Se, 0.9 Å for Si and 1.0 Å for Cu", "hse06_gap_eV": 1.41, "r2scan_rvv10_gap_without_spin_orbit_coupling_eV": 0.71, "spin_orbit_coupling_included": true, "bare_ionisation_energy_eV": 5.52, "bare_electron_affinity_eV": 4.1}, "film": {"formula": "YB2", "space_group": "P6/mmm", "lattice_lengths_A": [3.296, 3.296, 3.86], "face": "(11-20)", "cells_in_the_ending": 1, "outer_planes_before_relaxing": "YB₂, YB₂ at 1.6 Å", "on_the_relaxed_bare_face": "each element's outermost atom lies at a depth of 0.0 Å for Y and 0.5 Å for B", "note": "The lattice lengths are the unstrained crystal's, and the bare levels the strained film's.", "bare_work_function_eV": 2.98}, "fit": "6 cells of YB₂(11-20) on 3 of Cu₂SiSe₃(010), with [1-10-1] along [001], in 126.1 Å² and 270 atoms; the film is strained by −0.8% and −3.9% in the plane and +0.7% along its normal", "values": {"electron_barrier_eV": 0.33, "hole_barrier_eV": 1.09, "work_of_separation_J_per_m2": 2.12, "shortest_distance_across_A": 1.89, "interface_dipole_eV": -1.46}, "standard_errors": {}, "definitions": {"electron_barrier_eV": "The substrate's conduction edge less the Fermi level.", "hole_barrier_eV": "The Fermi level less the substrate's valence edge.", "work_of_separation_J_per_m2": "The energy to part the interface into two relaxed slabs, with the film still strained.", "shortest_distance_across_A": "The shortest distance between an atom of the substrate and one of the film.", "interface_dipole_eV": "How far joining raises the film's levels against the substrate's, from where a common vacuum level puts them."}, "search": ["the learned potential PET-MAD, with D3's dispersion, relaxed 32 placings, and has a work of separation of 2.29 J/m² for this one", "Cu₂SiSe₃ ends, before relaxing and in one cell of its face, in CuSiSe₂, Cu₂Se₂ at 2.0 Å", "YB₂ ends, before relaxing and in one cell of its face, in YB₂, YB₂ at 1.6 Å"], "other_endings": [], "bonding": "shortest distance across 1.89 Å (B–Si, the film's atom first); contacts within 1.17 times their covalent radii and 0.7 Å of both atoms' shortest: B–Si 4.8 per nm² at 1.89–2.14 Å, B–Se 4.8 per nm² at 2.13–2.21 Å, B–Cu 4.0 per nm² at 2.25–2.36 Å, Y–Se 7.1 per nm² at 2.66–3.32 Å, Y–Cu 3.2 per nm² at 2.74–3.03 Å", "structure": {"cell_A": [[2.108, 6.317, 0.0], [-17.851, 6.317, 0.0], [0.0, 0.0, 48.0]], "symbols": "Se Se Si Cu Se Cu Cu Se Cu Si Se Se Se Se Si Cu Se Cu Cu Se Cu Si Se Se Se Se Si Cu Se Cu Cu Se Cu Si Se Se Se Se Si Cu Se Cu Cu Se Cu Si Se Se Se Se Si Cu Se Cu Cu Se Cu Si Se Se Se Se Si Cu Se Cu Cu Se Cu Si Se Se Se Se Si Cu Se Cu Cu Se Cu Si Se Se Se Se Si Cu Se Cu Cu Se Cu Si Se Se Se Se Si Cu Se Cu Cu Se Cu Si Se Se Se Se Si Cu Se Cu Cu Se Cu Si Se Se Se Se Si Cu Se Cu Cu Se Cu Si Se Se Se Se Si Cu Se Cu Cu Se Cu Si Se Se Y B B Y B B Y B B Y B B Y B B Y B B Y B B Y B B Y B B Y B B Y B B Y B B Y B B Y B B Y B B Y B B Y B B Y B B Y B B Y B B Y B B Y B B Y B B Y B B Y B B Y B B Y B B Y B B Y B B Y B B Y B B Y B B Y B B Y B B Y B B Y B B Y B B Y B B Y B B Y B B Y B B Y B B", "substrate_atoms": 144, "positions_from_the_learned_potential_A": [[-8.83, 5.41, 7.16], [-6.58, 2.44, 7.32], [-8.46, 3.4, 8.01], [-10.63, 6.58, 8.16], [-7.8, 8.61, 9.31], [-7.94, 6.15, 9.26], [-10.09, 9.39, 9.4], [-5.58, 5.5, 9.53], [-6.84, 9.48, 11.32], [-11.1, 6.16, 11.35], [-8.92, 5.55, 11.37], [-4.54, 8.56, 11.43], [-5.6, 5.4, 13.27], [-7.85, 8.7, 13.34], [-10.02, 9.32, 13.34], [-7.87, 6.31, 13.37], [-6.61, 2.36, 15.18], [-11.14, 6.3, 15.21], [-8.87, 3.14, 15.33], [-8.89, 5.52, 15.36], [-10.14, 9.47, 17.18], [-7.75, 6.16, 17.2], [-5.58, 5.54, 17.2], [-7.87, 8.56, 17.27], [-8.92, 5.4, 19.11], [-6.63, 2.39, 19.18], [-6.69, 9.32, 19.18], [-11.2, 6.31, 19.21], [-7.83, 8.67, 21.02], [-7.82, 6.3, 21.06], [-10.09, 9.46, 21.17], [-5.56, 5.52, 21.21], [-6.82, 9.47, 23.02], [-11.07, 6.16, 23.05], [-8.9, 5.54, 23.05], [-4.54, 8.56, 23.12], [-5.59, 5.42, 24.98], [-7.85, 8.65, 25.05], [-9.97, 9.37, 24.98], [-8.18, 6.21, 25.25], [-6.58, 2.4, 26.85], [-10.94, 6.32, 26.89], [-8.7, 3.51, 26.66], [-8.72, 5.73, 27.53], [-10.06, 9.55, 28.67], [-8.95, 7.75, 29.17], [-5.02, 5.35, 28.77], [-6.73, 8.82, 29.24], [-2.18, 5.41, 7.16], [0.07, 2.44, 7.32], [-1.81, 3.4, 8.01], [-3.98, 6.58, 8.16], [-3.25, 2.3, 9.31], [-1.29, 6.15, 9.26], [-5.55, 3.07, 9.4], [1.07, 5.5, 9.53], [-2.29, 3.16, 11.32], [-4.44, 6.16, 11.35], [-2.27, 5.55, 11.37], [0.01, 2.24, 11.43], [1.05, 5.4, 13.27], [-3.3, 2.39, 13.34], [-5.47, 3.01, 13.34], [-1.22, 6.31, 13.37], [0.04, 2.36, 15.18], [-4.49, 6.3, 15.21], [-2.22, 3.14, 15.33], [-2.23, 5.52, 15.36], [-5.6, 3.16, 17.18], [-1.09, 6.16, 17.2], [1.08, 5.54, 17.2], [-3.33, 2.25, 17.27], [-2.27, 5.4, 19.11], [0.02, 2.39, 19.18], [-2.15, 3.01, 19.18], [-4.54, 6.31, 19.21], [-3.29, 2.36, 21.02], [-1.16, 6.3, 21.06], [-5.54, 3.14, 21.17], [1.09, 5.52, 21.21], [-2.27, 3.16, 23.02], [-4.42, 6.16, 23.05], [-2.25, 5.54, 23.05], [0.0, 2.25, 23.12], [0.94, 5.34, 24.79], [-3.26, 2.39, 25.06], [-5.43, 3.03, 25.03], [-1.39, 6.34, 25.13], [0.03, 2.08, 26.77], [-4.1, 6.34, 26.64], [-2.16, 3.13, 27.13], [-1.93, 5.48, 27.28], [-6.05, 3.3, 29.63], [-0.67, 4.87, 29.25], [1.36, 5.06, 28.06], [-3.68, 2.29, 28.8], [-13.38, 11.73, 7.16], [-11.13, 8.76, 7.32], [-13.01, 9.71, 8.01], [-17.29, 6.58, 8.16], [-14.45, 8.61, 9.31], [-14.59, 6.15, 9.26], [-16.75, 9.39, 9.4], [-12.23, 5.5, 9.53], [-13.49, 9.48, 11.32], [-15.64, 12.47, 11.35], [-15.57, 5.55, 11.37], [-11.19, 8.56, 11.43], [-12.25, 5.4, 13.27], [-14.5, 8.7, 13.34], [-16.67, 9.32, 13.34], [-14.52, 6.31, 13.37], [-11.16, 8.67, 15.18], [-17.8, 6.3, 15.21], [-13.42, 9.46, 15.33], [-15.54, 5.52, 15.36], [-16.8, 9.47, 17.18], [-14.4, 6.16, 17.2], [-12.23, 5.54, 17.2], [-14.52, 8.56, 17.27], [-13.47, 11.72, 19.11], [-11.18, 8.7, 19.18], [-13.35, 9.32, 19.18], [-15.74, 12.63, 19.21], [-14.49, 8.67, 21.02], [-14.47, 6.3, 21.06], [-16.74, 9.46, 21.17], [-12.21, 5.52, 21.21], [-13.47, 9.47, 23.02], [-15.62, 12.48, 23.05], [-15.56, 5.54, 23.05], [-11.2, 8.56, 23.12], [-12.24, 5.44, 25.01], [-14.56, 8.64, 25.01], [-16.73, 9.3, 24.99], [-14.69, 6.17, 25.15], [-11.25, 8.77, 26.73], [-15.1, 12.4, 26.09], [-13.36, 10.04, 26.48], [-15.32, 5.81, 27.48], [-15.57, 9.21, 27.41], [-14.76, 12.26, 29.31], [-12.49, 5.57, 28.81], [-13.71, 8.51, 28.84], [-3.19, 7.02, 40.84], [-4.48, 4.65, 40.37], [-4.01, 3.06, 40.37], [-2.41, 4.38, 38.9], [-3.71, 2.07, 38.97], [-4.78, 5.65, 38.97], [-3.19, 7.02, 37.31], [-4.5, 4.72, 37.24], [-3.99, 2.99, 37.24], [-2.41, 4.38, 35.62], [-3.72, 2.09, 35.62], [-4.77, 5.62, 35.62], [-3.2, 7.01, 33.92], [-4.5, 4.73, 33.97], [-3.98, 2.98, 33.98], [-2.44, 4.37, 32.33], [-3.69, 2.07, 32.24], [-4.79, 5.62, 32.24], [-1.55, 1.69, 30.39], [-4.53, 4.64, 30.79], [-4.0, 3.02, 30.77], [-6.86, 5.96, 40.84], [-8.16, 3.6, 40.37], [-5.58, 8.33, 40.37], [-6.08, 3.33, 38.9], [-5.28, 7.33, 38.97], [-8.46, 4.59, 38.97], [-6.87, 5.96, 37.31], [-8.18, 3.67, 37.24], [-5.56, 8.26, 37.24], [-6.08, 3.33, 35.62], [-5.29, 7.36, 35.62], [-8.45, 4.57, 35.62], [-6.86, 5.97, 33.93], [-8.18, 3.67, 33.98], [-5.56, 8.25, 33.97], [-6.04, 3.31, 32.39], [-5.28, 7.32, 32.24], [-8.44, 4.6, 32.3], [-3.12, 6.86, 30.27], [-7.97, 3.69, 30.9], [-5.36, 8.38, 30.84], [-10.54, 4.91, 40.84], [-9.73, 8.86, 40.37], [-9.26, 7.27, 40.37], [-7.65, 8.59, 38.9], [-8.96, 6.28, 38.97], [-10.03, 9.86, 38.97], [-10.55, 4.91, 37.31], [-9.75, 8.93, 37.24], [-9.23, 7.2, 37.24], [-7.65, 8.59, 35.62], [-8.97, 6.3, 35.62], [-10.02, 9.83, 35.62], [-10.55, 4.9, 33.93], [-9.75, 8.94, 33.96], [-9.23, 7.2, 33.98], [-7.62, 8.62, 32.26], [-8.97, 6.3, 32.35], [-10.02, 9.87, 32.22], [-6.94, 6.05, 30.48], [-9.8, 8.89, 30.81], [-9.31, 7.2, 30.96], [-12.11, 10.18, 40.84], [-13.4, 7.81, 40.37], [-12.94, 6.22, 40.37], [-11.33, 7.54, 38.9], [-12.64, 5.23, 38.97], [-13.71, 8.8, 38.97], [-12.12, 10.17, 37.31], [-13.43, 7.88, 37.24], [-12.91, 6.15, 37.24], [-11.33, 7.54, 35.62], [-12.64, 5.25, 35.62], [-13.7, 8.78, 35.62], [-12.1, 10.18, 33.93], [-13.43, 7.89, 33.97], [-12.9, 6.15, 33.96], [-11.35, 7.56, 32.31], [-12.63, 5.25, 32.23], [-13.72, 8.8, 32.26], [-10.36, 4.88, 30.36], [-13.46, 7.83, 30.82], [-12.91, 6.22, 30.81], [-15.79, 9.12, 40.84], [-17.08, 6.76, 40.37], [-14.51, 11.48, 40.37], [-15.01, 6.49, 38.9], [-14.21, 10.49, 38.97], [0.47, 1.44, 38.97], [-15.79, 9.12, 37.31], [-17.11, 6.83, 37.24], [-14.48, 11.41, 37.24], [-15.01, 6.49, 35.62], [-14.21, 10.52, 35.62], [-17.37, 7.73, 35.62], [-15.8, 9.13, 33.96], [-17.11, 6.84, 34.0], [-14.47, 11.4, 34.01], [-15.0, 6.51, 32.36], [-14.21, 10.5, 32.34], [0.47, 1.44, 32.36], [-12.23, 10.27, 30.38], [-17.07, 6.85, 30.99], [-14.48, 11.45, 31.0], [-1.62, 1.75, 40.84], [-0.8, 5.71, 40.37], [-0.33, 4.11, 40.37], [1.27, 5.44, 38.9], [-0.03, 3.12, 38.97], [-1.1, 6.7, 38.97], [-1.62, 1.75, 37.31], [-0.83, 5.78, 37.24], [-0.31, 4.04, 37.24], [1.27, 5.44, 35.62], [-0.04, 3.15, 35.62], [-1.09, 6.67, 35.62], [-1.63, 1.75, 33.95], [-0.84, 5.78, 33.99], [-0.32, 4.04, 34.0], [1.26, 5.43, 32.35], [-0.07, 3.11, 32.35], [-1.1, 6.69, 32.3], [-15.89, 9.22, 30.4], [-0.81, 5.73, 30.95], [-0.38, 4.02, 30.98]], "relaxed_positions_A": [[-8.83, 5.41, 7.16], [-6.58, 2.44, 7.32], [-8.46, 3.4, 8.01], [-10.63, 6.58, 8.16], [-7.8, 8.61, 9.31], [-7.94, 6.15, 9.26], [-10.09, 9.39, 9.4], [-5.58, 5.5, 9.53], [-6.84, 9.48, 11.32], [-11.1, 6.16, 11.35], [-8.92, 5.55, 11.37], [-4.54, 8.56, 11.43], [-5.6, 5.4, 13.27], [-7.85, 8.7, 13.34], [-10.02, 9.32, 13.34], [-7.87, 6.31, 13.37], [-6.61, 2.36, 15.18], [-11.14, 6.3, 15.21], [-8.87, 3.14, 15.33], [-8.89, 5.52, 15.36], [-10.14, 9.47, 17.18], [-7.75, 6.16, 17.2], [-5.58, 5.54, 17.2], [-7.87, 8.56, 17.27], [-8.92, 5.4, 19.11], [-6.63, 2.39, 19.18], [-6.69, 9.32, 19.18], [-11.2, 6.31, 19.21], [-7.83, 8.67, 21.02], [-7.82, 6.3, 21.06], [-10.09, 9.46, 21.17], [-5.56, 5.52, 21.21], [-6.82, 9.47, 23.02], [-11.07, 6.16, 23.05], [-8.9, 5.54, 23.05], [-4.54, 8.56, 23.12], [-5.56, 5.4, 24.99], [-7.86, 8.6, 25.01], [-9.98, 9.36, 24.99], [-8.17, 6.13, 25.29], [-6.6, 2.4, 26.82], [-10.94, 6.35, 26.9], [-8.63, 3.62, 26.39], [-8.75, 5.66, 27.55], [-10.08, 9.6, 28.68], [-8.97, 7.8, 29.23], [-5.01, 5.36, 28.83], [-6.67, 8.84, 29.3], [-2.18, 5.41, 7.16], [0.07, 2.44, 7.32], [-1.81, 3.4, 8.01], [-3.98, 6.58, 8.16], [-3.25, 2.3, 9.31], [-1.29, 6.15, 9.26], [-5.55, 3.07, 9.4], [1.07, 5.5, 9.53], [-2.29, 3.16, 11.32], [-4.44, 6.16, 11.35], [-2.27, 5.55, 11.37], [0.01, 2.24, 11.43], [1.05, 5.4, 13.27], [-3.3, 2.39, 13.34], [-5.47, 3.01, 13.34], [-1.22, 6.31, 13.37], [0.04, 2.36, 15.18], [-4.49, 6.3, 15.21], [-2.22, 3.14, 15.33], [-2.23, 5.52, 15.36], [-5.6, 3.16, 17.18], [-1.09, 6.16, 17.2], [1.08, 5.54, 17.2], [-3.33, 2.25, 17.27], [-2.27, 5.4, 19.11], [0.02, 2.39, 19.18], [-2.15, 3.01, 19.18], [-4.54, 6.31, 19.21], [-3.29, 2.36, 21.02], [-1.16, 6.3, 21.06], [-5.54, 3.14, 21.17], [1.09, 5.52, 21.21], [-2.27, 3.16, 23.02], [-4.42, 6.16, 23.05], [-2.25, 5.54, 23.05], [0.0, 2.25, 23.12], [0.97, 5.34, 24.8], [-3.26, 2.36, 25.04], [-5.42, 3.0, 25.03], [-1.3, 6.3, 25.12], [0.03, 2.08, 26.78], [-4.11, 6.34, 26.75], [-2.2, 3.11, 27.11], [-1.92, 5.44, 27.26], [-6.05, 3.34, 29.73], [-0.67, 4.94, 29.27], [1.35, 5.08, 28.07], [-3.7, 2.3, 28.83], [-13.38, 11.73, 7.16], [-11.13, 8.76, 7.32], [-13.01, 9.71, 8.01], [-17.29, 6.58, 8.16], [-14.45, 8.61, 9.31], [-14.59, 6.15, 9.26], [-16.75, 9.39, 9.4], [-12.23, 5.5, 9.53], [-13.49, 9.48, 11.32], [-15.64, 12.47, 11.35], [-15.57, 5.55, 11.37], [-11.19, 8.56, 11.43], [-12.25, 5.4, 13.27], [-14.5, 8.7, 13.34], [-16.67, 9.32, 13.34], [-14.52, 6.31, 13.37], [-11.16, 8.67, 15.18], [-17.8, 6.3, 15.21], [-13.42, 9.46, 15.33], [-15.54, 5.52, 15.36], [-16.8, 9.47, 17.18], [-14.4, 6.16, 17.2], [-12.23, 5.54, 17.2], [-14.52, 8.56, 17.27], [-13.47, 11.72, 19.11], [-11.18, 8.7, 19.18], [-13.35, 9.32, 19.18], [-15.74, 12.63, 19.21], [-14.49, 8.67, 21.02], [-14.47, 6.3, 21.06], [-16.74, 9.46, 21.17], [-12.21, 5.52, 21.21], [-13.47, 9.47, 23.02], [-15.62, 12.48, 23.05], [-15.56, 5.54, 23.05], [-11.2, 8.56, 23.12], [-12.24, 5.43, 25.01], [-14.54, 8.62, 25.01], [-16.72, 9.27, 25.01], [-14.72, 6.15, 25.17], [-11.28, 8.79, 26.73], [-15.07, 12.39, 26.14], [-13.39, 10.09, 26.45], [-15.29, 5.82, 27.53], [-15.57, 9.2, 27.45], [-14.75, 12.24, 29.34], [-12.49, 5.62, 28.84], [-13.72, 8.54, 28.86], [-3.18, 7.04, 40.89], [-4.47, 4.67, 40.41], [-4.0, 3.08, 40.42], [-2.4, 4.4, 38.95], [-3.7, 2.09, 39.02], [-4.77, 5.66, 39.02], [-3.18, 7.03, 37.36], [-4.5, 4.74, 37.29], [-3.98, 3.01, 37.29], [-2.4, 4.4, 35.66], [-3.71, 2.11, 35.66], [-4.76, 5.64, 35.66], [-3.18, 7.03, 33.97], [-4.49, 4.75, 34.02], [-3.96, 3.0, 34.03], [-2.42, 4.39, 32.4], [-3.68, 2.09, 32.28], [-4.77, 5.64, 32.29], [-1.56, 1.72, 30.44], [-4.5, 4.67, 30.86], [-3.99, 3.04, 30.83], [-6.86, 5.98, 40.89], [-8.15, 3.62, 40.41], [-5.57, 8.34, 40.42], [-6.08, 3.35, 38.95], [-5.27, 7.35, 39.02], [-8.45, 4.61, 39.02], [-6.86, 5.98, 37.36], [-8.17, 3.69, 37.29], [-5.55, 8.27, 37.29], [-6.08, 3.35, 35.66], [-5.28, 7.38, 35.66], [-8.44, 4.59, 35.66], [-6.85, 5.99, 33.99], [-8.18, 3.69, 34.03], [-5.55, 8.27, 34.03], [-6.04, 3.32, 32.46], [-5.28, 7.33, 32.31], [-8.42, 4.62, 32.37], [-3.11, 6.89, 30.34], [-7.95, 3.71, 30.95], [-5.36, 8.39, 30.93], [-10.54, 4.93, 40.89], [-9.72, 8.88, 40.41], [-9.25, 7.29, 40.42], [-7.65, 8.61, 38.95], [-8.95, 6.3, 39.02], [-10.02, 9.88, 39.02], [-10.54, 4.93, 37.36], [-9.74, 8.95, 37.29], [-9.23, 7.22, 37.29], [-7.65, 8.61, 35.66], [-8.96, 6.32, 35.66], [-10.01, 9.85, 35.66], [-10.54, 4.93, 33.98], [-9.74, 8.96, 34.01], [-9.22, 7.22, 34.02], [-7.6, 8.65, 32.32], [-8.96, 6.33, 32.41], [-10.01, 9.89, 32.27], [-6.94, 6.07, 30.52], [-9.79, 8.9, 30.86], [-9.29, 7.24, 31.03], [-12.11, 10.19, 40.89], [-13.4, 7.83, 40.41], [-12.93, 6.24, 40.42], [-11.32, 7.56, 38.95], [-12.63, 5.24, 39.02], [-13.7, 8.82, 39.02], [-12.11, 10.19, 37.36], [-13.42, 7.9, 37.29], [-12.9, 6.17, 37.29], [-11.32, 7.56, 35.66], [-12.64, 5.27, 35.66], [-13.69, 8.8, 35.66], [-12.09, 10.19, 33.98], [-13.43, 7.91, 34.02], [-12.9, 6.17, 34.0], [-11.35, 7.59, 32.37], [-12.62, 5.27, 32.27], [-13.72, 8.81, 32.3], [-10.35, 4.92, 30.37], [-13.46, 7.86, 30.86], [-12.91, 6.24, 30.85], [-15.78, 9.14, 40.89], [-17.07, 6.78, 40.41], [-14.5, 11.5, 40.42], [-15.0, 6.51, 38.95], [-14.2, 10.51, 39.02], [0.48, 1.45, 39.02], [-15.79, 9.14, 37.36], [-17.1, 6.85, 37.29], [-14.47, 11.43, 37.29], [-15.0, 6.51, 35.66], [-14.21, 10.53, 35.66], [-17.37, 7.74, 35.66], [-15.79, 9.14, 34.0], [-17.1, 6.85, 34.04], [-14.47, 11.42, 34.05], [-15.0, 6.52, 32.41], [-14.21, 10.51, 32.4], [0.48, 1.45, 32.4], [-12.24, 10.29, 30.41], [-17.1, 6.84, 31.01], [-14.49, 11.47, 31.04], [-1.61, 1.77, 40.89], [-0.79, 5.72, 40.41], [-0.32, 4.13, 40.42], [1.28, 5.45, 38.95], [-0.03, 3.14, 39.02], [-1.09, 6.72, 39.02], [-1.61, 1.77, 37.36], [-0.82, 5.79, 37.29], [-0.3, 4.06, 37.29], [1.28, 5.45, 35.66], [-0.03, 3.16, 35.66], [-1.08, 6.69, 35.66], [-1.63, 1.76, 34.0], [-0.83, 5.8, 34.04], [-0.31, 4.05, 34.04], [1.26, 5.45, 32.42], [-0.05, 3.14, 32.4], [-1.08, 6.71, 32.36], [-15.87, 9.22, 30.46], [-0.8, 5.75, 30.99], [-0.35, 4.05, 30.99]], "largest_force_eV_per_A": 0.069}, "notes_on_the_results": {"warnings": ["The joined cell has rearranged, moving an atom of Si in Cu₂SiSe₃ by 2.5 Å, and another search could end elsewhere."]}, "run_times": ["structure search with the learned potential PET-MAD and D3 (270 atoms): 820 s on 16 vCPUs (Intel Xeon).", "r²SCAN+rVV10 potentials and edges of a bulk crystal in our DFT code (12 atoms): 14 s on 16 vCPUs (AMD EPYC).", "HSE06 band edges of a bulk crystal in our DFT code (12 atoms): 31 s on 16 vCPUs (AMD EPYC).", "r²SCAN+rVV10 relaxation of a slab in our DFT code, 3 runs (126 to 270 atoms): 77 to 7,507 s each on 16 vCPUs (AMD EPYC, Intel Xeon).", "r²SCAN+rVV10 single point of a slab in our DFT code (270 atoms): 1,282 s on 60 vCPUs (Intel Xeon).", "r²SCAN+rVV10 single point of a slab in our DFT code, 2 runs (126 to 144 atoms): 58 to 313 s each on 16 vCPUs (AMD EPYC)."]}